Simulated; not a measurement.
{"series": "Core-level shifts of the host's atoms around a guest on a site of O next to Y on a site of Zr in Hf₀.₅Zr₀.₅O₂ in hafnia's polar orthorhombic form, with Hf and Zr in alternate (001) planes", "what_changes": "the guest and the charge, and with them at times the shape or the kind of site", "about": "These values are gathered from the members' own records, and the series may have further members that aren't given here. A pair of members is compared in the methods that have both. The methods disagree on it if two put it in opposite orders, each by more than any stated margin, and it's otherwise too close to tell if one is within that margin. Signs are counted likewise. A percentage is null where the mean size is within the margin. Agreement between methods doesn't show that they're right.", "quantities": [{"quantity": "the Hf 4f shift of the defect's own Hf, or else of the one whose bonds it changes most, or if our count of bonds finds none, of the one within 5.5 Å that has the largest initial-state shift, against its own site in the perfect crystal (or, if it's on none, the mean of the sites), in eV", "methods_and_checks": ["Each is a ΔSCF shift in VASP, with a whole core hole, on r²SCAN's structure in a cell of 144 sites, and is positive for a higher binding energy. A small v is a vacancy. This method missed its lab check: r²SCAN's shifts of hosts' atoms were a mean 56% off those measured for the same bonds at surfaces, at interfaces and in films, mostly too large at charged defects and too small at neutral ones, and its shifts of guests were 89% off. That of Si–H in silicon had the wrong sign, and no metal's line was checked. In our tests on a few gas molecules, this PAW file for Hf, with its frozen core, made Hf 4f shifts from the HfO₂ molecule's line about 0.3 eV (19%) larger than all-electron ΔSCF's in PySCF."], "members": [{"member": "C_O–Y_Zr(+1)", "note": "The Hf is on or near a site of its own, 2.1 Å from the nearest part of the defect, and has 6 O at 2.01 to 2.27 Å and 1 C at 2.11 Å. The empty site of O is of kind 4 of 4, which has 2 Zr at 2.04 to 2.16 Å and 1 Hf at 2.13 Å in the perfect crystal.", "r²SCAN": -0.62, "HSE06": -0.65, "PBEsol": -0.55}, {"member": "F_O–Y_Zr(0)", "note": "The Hf is on or near a site of its own, 2.2 Å from the nearest part of the defect, and has 6 O at 2.03 to 2.25 Å and 1 F at 2.17 Å. The site of O that holds F is of kind 4 of 4, which has 2 Zr at 2.04 to 2.16 Å and 1 Hf at 2.13 Å in the perfect crystal.", "r²SCAN": 0.18, "HSE06": 0.2, "PBEsol": 0.17}, {"member": "N_O–Y_Zr(+2)", "note": "The Hf is on or near a site of its own, 2.2 Å from the nearest part of the defect, and has 6 O at 2.08 to 2.22 Å and 1 N at 2.27 Å. The empty site of O is of kind 3 of 4, which has 2 Hf at 2.04 to 2.13 Å and 1 Zr at 2.17 Å in the perfect crystal.", "r²SCAN": 0.19, "HSE06": 0.2, "PBEsol": 0.17}, {"member": "N_O–Y_Zr(0)", "note": "The Hf is on or near a site of its own, 2.1 Å from the nearest part of the defect, and has 6 O at 2.05 to 2.21 Å and 1 N at 2.14 Å. The site of O that holds N is of kind 3 of 4, which has 2 Hf at 2.04 to 2.13 Å and 1 Zr at 2.17 Å in the perfect crystal.", "r²SCAN": -0.34, "HSE06": -0.36, "PBEsol": -0.31}], "agreement": {"margin": 0.1, "all methods": {"on_each_member's_sign": {"agree": 4, "disagree": 0}, "on_each_pair's_order": {"agree": 5, "disagree": 0, "too_close_to_tell": 1}}, "HSE06 against r²SCAN": {"on_each_member's_sign": {"agree": 4, "disagree": 0}, "on_each_pair's_order": {"agree": 5, "disagree": 0, "too_close_to_tell": 1}, "mean_difference": -0.005, "mean_absolute_difference_as_percent_of_the_mean_size": 6.0, "mean_absolute_difference_in_changes_between_members_as_percent_of_their_mean_size": 6.1}, "PBEsol against r²SCAN": {"on_each_member's_sign": {"agree": 4, "disagree": 0}, "on_each_pair's_order": {"agree": 5, "disagree": 0, "too_close_to_tell": 1}, "mean_difference": 0.0175, "mean_absolute_difference_as_percent_of_the_mean_size": 9.8, "mean_absolute_difference_in_changes_between_members_as_percent_of_their_mean_size": 10.5}}}]}